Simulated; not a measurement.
{"material": "Fm-3m NbC(100) on Cm B₄C(010)", "family": "metals on semiconductors and insulators", "design": {"substrate": "B4C", "film": "NbC", "fit": 1}, "method": "One abrupt interface between two stoichiometric slabs in vacuum, at 0 K, with the film strained to the substrate. Indices are on the axes of each space group's standard setting. Each crystal was relaxed beforehand in r²SCAN+rVV10 in VASP. The learned potential PET-MAD ranked its faces and endings, and with D3 chose the arrangement, and but for magnetic metals and some other magnets set the film's thinning and inner displacements and each slab's far face, which DFT holds as they are. r²SCAN+rVV10 in our DFT code (PAW, 480 eV, dipole correction) relaxed up to 6 Å on each side of the interface, and the same atoms of each slab alone, for up to three pairs of endings. The values are those of the pair with the highest work of separation less the cost of its two cuts, which is the potential's less what the bare slabs gain in DFT. That pair's bare substrate is then looked up in a table, made once beforehand, of the slabs that this library's calculations relaxed for the same cut of that face. The lowest in the same cell and on the same k-mesh is taken, unless one on another mesh, or in a smaller cell that tiles this one, is clearly lower. Any with more paired anions is passed over. The table's slab is run as it stands, in this cell and on this k-mesh, and here it's 0.09 J/m² lower than the search's own. So the work of separation, the substrate's bare levels and the dipole are that slab's. The bare film is the search's own, and may not be its lowest. The field that carries the joined cell's band edges to the interface is still fitted with the search's own slab. Band edges are those of the unstrained bulk crystals in HSE06, plus any spin–orbit shift, lined up by the atoms' potentials in each slab's middle, and followed to the interface along any field there.", "check_against_measurements": {"summary": "The barriers were compared with published measurements on 249 pairs, whatever face was measured and with a pair's two barriers related by its measured gap, and were 0.45 eV off for electrons and 0.53 for holes (root mean square), with the largest misses on wide gaps. Their differences between two substrates under one metal beat predicting none, though for electrons only narrowly without the gaps of over 5 eV, but those between two metals on one substrate didn't: they were 0.44 eV off against 0.38, though 70% of those measured at 0.2 eV or more had the right sign. The works were compared with those of 62 pairs, mostly from liquid drops on ceramics or glass and then raised by 28% (the median by which the solid metals' calculated surface energies exceed their liquids' measured surface tensions), and were 0.76 J/m² too high on average, most of all on nitrides, SiC and diamond, and their differences were worse than predicting none (1.04 against 0.54 J/m²). The dipole is unchecked. Where two metals' barriers were calculated to differ by 0.65 eV or more, the measured difference was typically a third of that, so a ranking of metals is the calculation's, and may not hold in real contacts. The 25 electron barriers that were calculated at 0.6 eV or less, with 1.5 eV or more for holes, were 0.5 eV too low on average. About a fifth of the library was added after this comparison: most of its magnets, ordered alloys and semimetals, every crystal of over 24 atoms, and those with Pr, Nd or a noble gas. Eleven electron barriers with those metals, seven of them Cr's, were then 0.77 eV off, or 0.43 without Cr on BN, which was 2.2 eV too low. Three more were stopped unfinished.", "properties": {"electron barrier": {"bar": "missed, with an error in a change of substrate of 0.63 eV, against a bar of 0.40 and 1.31 for predicting no change", "least_change_taken_as_resolved": "0.65 eV"}, "hole barrier": {"bar": "missed, with an error in a change of substrate of 0.80 eV, against a bar of 0.40 and 1.71 for predicting no change", "least_change_taken_as_resolved": "0.8 eV"}}, "failed": {"a barrier's change between two metals on one substrate": "an error of 0.44 eV, against a bar of 0.40 and 0.38 for predicting no change", "work of separation": "an error in a change of 1.04 J/m², against a bar of 0.45 and 0.54 for predicting no change"}}, "known_limit": "Against measurements of liquid metals on crystals with a gap, this method's works of separation did worse than predicting no change. They are those of ideal, clean faces, and can be many times the measured ones, above all on diamond, SiC and nitrides.", "warnings": ["B₄C is a small ordered cell, which stands for a crystal whose mixed atoms are usually disordered. Its gap and band edges may differ from a random one's by a few tenths of an eV.", "Real boron carbide's gap is much narrower than any ordered cell's.", "Nothing tests how far the two crystals would react in time, or whether this interface could be grown. Other faces, endings or oxygen contents can give very different values."], "caution": "Some of these results are doubtful; see the notes after them.", "substrate": {"formula": "B4C", "space_group": "Cm", "lattice_lengths_A": [8.747, 5.592, 5.041], "face": "(010)", "cells_in_the_ending": 1, "outer_planes_before_relaxing": "B₂, B₂ at 0.5 Å, B₄C₃ at 1.4 Å, B₂ at 2.3 Å", "on_the_relaxed_bare_face": "each element's outermost atom lies at a depth of 0.0 Å for B and 1.3 Å for C", "hse06_gap_eV": 3.78, "r2scan_rvv10_gap_without_spin_orbit_coupling_eV": 3.19, "spin_orbit_coupling_included": false, "bare_ionisation_energy_eV": 6.52, "bare_electron_affinity_eV": 2.73}, "film": {"formula": "NbC", "space_group": "Fm-3m", "lattice_lengths_A": [4.475, 4.475, 4.475], "face": "(100)", "cells_in_the_ending": 1, "outer_planes_before_relaxing": "NbC, NbC at 2.2 Å", "on_the_relaxed_bare_face": "each element's outermost atom lies at a depth of 0.0 Å for C and 0.2 Å for Nb", "note": "The lattice lengths are the unstrained crystal's, and the bare levels the strained film's.", "bare_work_function_eV": 3.62}, "fit": "8 cells of NbC(100) on 2 of B₄C(010), with [010] along [100], in 77.3 Å² and 276 atoms; the film is strained by +1.0% and −4.5% in the plane and +0.7% along its normal", "values": {"electron_barrier_eV": 2.35, "hole_barrier_eV": 1.43, "work_of_separation_J_per_m2": 2.1, "shortest_distance_across_A": 1.57, "interface_dipole_eV": -1.46}, "standard_errors": {}, "definitions": {"electron_barrier_eV": "The substrate's conduction edge less the Fermi level.", "hole_barrier_eV": "The Fermi level less the substrate's valence edge.", "work_of_separation_J_per_m2": "The energy to part the interface into two relaxed slabs, with the film still strained.", "shortest_distance_across_A": "The shortest distance between an atom of the substrate and one of the film.", "interface_dipole_eV": "How far joining raises the film's levels against the substrate's, from where a common vacuum level puts them."}, "search": ["the learned potential PET-MAD, with D3's dispersion, relaxed 32 placings of 2 pairs of endings, and has a work of separation of 2.59 J/m² for this one, against its own bare slabs", "B₄C ends, before relaxing and in one cell of its face, in B₂, B₂ at 0.5 Å, B₄C₃ at 1.4 Å, B₂ at 2.3 Å", "NbC ends, before relaxing and in one cell of its face, in NbC, NbC at 2.2 Å"], "other_endings": ["with B₄C ending in B, B₂ at 0.5 Å, B at 1.0 Å, B₄C₃ at 1.9 Å (the cut goes through a plane of B₂, and leaves it partly filled, with B), the search's own cells rank 0.36 J/m² behind in the same DFT, and that pair was taken no further"], "bonding": "shortest distance across 1.57 Å (C–B, the film's atom first); contacts within 1.17 times their covalent radii and 0.7 Å of both atoms' shortest: C–B 9.1 per nm² at 1.57–1.82 Å, Nb–B 9.1 per nm² at 2.26–2.77 Å", "structure": {"cell_A": [[-4.211, 7.666, 0.0], [-5.872, -7.666, 0.0], [0.0, 0.0, 43.2]], "symbols": "B B B B B B B B C C C B B B B B B B B B B B B C C C B B B B B B B B B B B B C C C B B B B B B B B B B B B C C C B B B B B B B B B B B B C C C B B B B B B B B B B B B C C C B B B B B B B B B B B B C C C B B B B B B B B B B B B C C C B B B B B B B B B B B B C C C B B B B B B B B B B B B C C C B B B B B B B B B B B B C C C B B B B B B B B B B B B C C C B B B B Nb C Nb C Nb C Nb C Nb C Nb C Nb C Nb C Nb C Nb C Nb C Nb C Nb C Nb C Nb C Nb C Nb C Nb C Nb C Nb C Nb C Nb C Nb C Nb C Nb C Nb C Nb C Nb C Nb C Nb C Nb C Nb C Nb C Nb C Nb C Nb C Nb C Nb C Nb C Nb C Nb C Nb C Nb C Nb C Nb C Nb C Nb C Nb C", "substrate_atoms": 180, "positions_from_the_learned_potential_A": [[-7.91, -2.79, 6.87], [-6.5, -1.96, 6.87], [-6.5, -3.5, 7.4], [-7.9, -1.26, 7.41], [-2.15, 3.76, 8.18], [-5.41, -2.39, 8.19], [-6.35, -0.84, 8.16], [-1.74, 1.48, 7.93], [-2.98, 5.3, 8.21], [-0.73, 0.56, 8.29], [-2.77, 2.39, 8.28], [-7.94, -1.08, 9.12], [-6.45, -3.66, 9.12], [-5.83, -6.65, 9.54], [-3.51, 1.91, 9.54], [-6.44, -1.91, 9.61], [-7.95, -2.82, 9.62], [-3.52, 0.2, 10.09], [-5.84, -4.94, 10.09], [-5.05, 0.01, 10.98], [-2.5, 1.41, 10.98], [-3.47, 2.93, 10.98], [-3.87, 5.32, 11.03], [-0.86, 1.5, 10.99], [-2.79, 4.38, 10.99], [-5.77, -1.41, 10.98], [-5.84, -4.93, 11.88], [-3.51, 0.19, 11.89], [-7.94, -2.82, 12.34], [-6.44, -1.91, 12.36], [-3.51, 1.92, 12.4], [-5.83, -6.65, 12.42], [-6.45, -3.64, 12.87], [-7.95, -1.1, 12.88], [-2.11, 3.83, 13.78], [-5.44, -2.41, 13.78], [-6.41, -0.89, 13.78], [-1.78, 1.49, 13.78], [-2.96, 5.34, 13.78], [-0.69, 0.56, 13.78], [-2.85, 2.44, 13.78], [-7.95, -1.1, 14.68], [-6.45, -3.64, 14.69], [-5.83, -6.65, 15.14], [-3.51, 1.92, 15.15], [-6.44, -1.91, 15.2], [-7.94, -2.82, 15.21], [-3.51, 0.19, 15.67], [-5.84, -4.93, 15.67], [-5.04, -0.0, 16.57], [-2.51, 1.42, 16.57], [-3.47, 2.94, 16.57], [-3.89, 5.32, 16.57], [-0.86, 1.51, 16.57], [-2.8, 4.39, 16.57], [-5.78, -1.4, 16.57], [-5.84, -4.93, 17.47], [-3.51, 0.19, 17.48], [-7.94, -2.82, 17.93], [-6.44, -1.91, 17.95], [-3.51, 1.92, 18.0], [-5.83, -6.65, 18.01], [-6.45, -3.64, 18.46], [-7.95, -1.1, 18.47], [-2.13, 3.85, 19.39], [-5.44, -2.41, 19.39], [-6.39, -0.91, 19.38], [-1.83, 1.47, 19.3], [-2.97, 5.33, 19.36], [-0.73, 0.55, 19.31], [-2.88, 2.45, 19.4], [-7.93, -1.11, 20.22], [-6.5, -3.62, 20.27], [-5.86, -6.64, 20.61], [-3.55, 1.98, 20.78], [-6.45, -1.93, 20.85], [-8.01, -2.75, 20.87], [-3.48, 0.21, 21.29], [-5.84, -4.92, 21.14], [-5.02, -0.06, 22.11], [-2.45, 1.47, 22.07], [-3.5, 3.08, 22.22], [-3.82, 5.6, 23.08], [-0.86, 1.5, 21.98], [-3.01, 4.6, 22.16], [-5.61, -1.46, 22.1], [-5.86, -4.98, 22.83], [-3.48, 0.27, 23.13], [-2.98, 2.07, 23.55], [-5.86, -6.65, 23.33], [-2.87, -2.79, 6.87], [-5.67, 5.7, 6.87], [-5.67, 4.17, 7.4], [-2.86, -1.26, 7.41], [-7.19, 3.76, 8.18], [-4.58, 5.27, 8.19], [-1.31, -0.84, 8.16], [-6.78, 1.48, 7.93], [-3.81, -2.36, 8.21], [-5.77, 0.56, 8.29], [-7.81, 2.39, 8.28], [-2.9, -1.08, 9.12], [-5.62, 4.01, 9.12], [-5.0, 1.02, 9.54], [-8.55, 1.91, 9.54], [-5.61, 5.76, 9.61], [-2.91, -2.82, 9.62], [-8.56, 0.2, 10.09], [-5.0, 2.72, 10.09], [-5.88, -7.66, 10.98], [-7.54, 1.41, 10.98], [-4.3, -4.74, 10.98], [-4.7, -2.35, 11.03], [-5.9, 1.5, 10.99], [-3.62, -3.28, 10.99], [-4.94, 6.26, 10.98], [-5.01, 2.73, 11.88], [-8.55, 0.19, 11.89], [-2.9, -2.82, 12.34], [-5.61, 5.76, 12.36], [-8.55, 1.92, 12.4], [-5.0, 1.02, 12.42], [-5.62, 4.02, 12.87], [-2.91, -1.1, 12.88], [-7.15, 3.83, 13.78], [-4.61, 5.25, 13.78], [-1.37, -0.89, 13.78], [-6.82, 1.49, 13.78], [-3.79, -2.33, 13.78], [-5.73, 0.56, 13.78], [-7.89, 2.44, 13.78], [-2.91, -1.1, 14.68], [-5.62, 4.02, 14.69], [-5.0, 1.02, 15.14], [-8.55, 1.92, 15.15], [-5.61, 5.76, 15.2], [-2.9, -2.82, 15.21], [-8.55, 0.19, 15.67], [-5.01, 2.73, 15.67], [-4.21, 7.66, 16.57], [-7.55, 1.42, 16.57], [-4.3, -4.73, 16.57], [-4.72, -2.35, 16.57], [-5.9, 1.51, 16.57], [-3.63, -3.28, 16.57], [-4.95, 6.27, 16.57], [-5.01, 2.73, 17.47], [-8.55, 0.19, 17.48], [-2.9, -2.82, 17.93], [-5.61, 5.76, 17.95], [-8.55, 1.92, 18.0], [-5.0, 1.02, 18.01], [-5.62, 4.02, 18.46], [-2.91, -1.1, 18.47], [-7.14, 3.84, 19.37], [-4.6, 5.24, 19.37], [-1.37, -0.91, 19.36], [-6.78, 1.49, 19.32], [-3.79, -2.33, 19.38], [-5.71, 0.55, 19.37], [-7.85, 2.44, 19.33], [-2.87, -1.11, 20.29], [-5.62, 4.0, 20.31], [-5.01, 1.01, 20.74], [-8.55, 1.92, 20.64], [-5.57, 5.7, 20.81], [-2.88, -2.83, 20.83], [-8.57, 0.18, 21.09], [-5.06, 2.72, 21.4], [-4.18, 7.59, 22.0], [-7.58, 1.34, 22.03], [-4.28, -4.73, 22.07], [-4.61, -2.41, 22.43], [-5.99, 1.38, 22.06], [-3.61, -3.35, 22.08], [-4.77, 6.16, 22.02], [-4.73, 2.65, 23.45], [-8.57, 0.14, 22.84], [-8.63, 1.82, 23.39], [-5.51, 0.85, 23.48], [-3.11, -0.68, 36.11], [-1.11, 0.28, 36.33], [-1.11, 0.28, 33.96], [-3.11, -0.68, 34.02], [-3.11, -0.68, 31.76], [-1.11, 0.28, 31.76], [-1.11, 0.28, 29.49], [-3.11, -0.68, 29.5], [-3.13, -0.67, 27.32], [-1.11, 0.26, 27.27], [-1.14, 0.2, 25.15], [-3.12, -0.65, 24.42], [-6.15, 0.28, 36.11], [-4.16, 1.24, 36.33], [-4.16, 1.24, 33.96], [-6.15, 0.28, 34.02], [-6.15, 0.28, 31.76], [-4.16, 1.24, 31.76], [-4.17, 1.25, 29.53], [-6.16, 0.28, 29.49], [-6.15, 0.27, 27.22], [-4.17, 1.24, 27.39], [-4.17, 1.21, 25.23], [-6.17, 0.3, 24.8], [-5.21, 3.16, 36.11], [-3.22, 4.11, 36.33], [-3.22, 4.11, 33.96], [-5.21, 3.16, 34.02], [-5.21, 3.16, 31.76], [-3.22, 4.12, 31.76], [-3.22, 4.12, 29.46], [-5.22, 3.16, 29.49], [-5.19, 3.17, 27.23], [-3.21, 4.1, 27.22], [-3.16, 4.1, 25.09], [-5.25, 3.22, 24.82], [-4.05, -3.55, 36.11], [-2.05, -2.59, 36.33], [-2.06, -2.59, 33.96], [-4.05, -3.55, 34.02], [-4.05, -3.55, 31.76], [-2.05, -2.59, 31.76], [-2.05, -2.6, 29.43], [-4.05, -3.55, 29.53], [-4.08, -3.53, 27.29], [-2.06, -2.59, 27.15], [-2.15, -2.55, 25.02], [-4.07, -3.55, 25.01], [-7.1, -2.59, 36.11], [-5.1, -1.64, 36.33], [-5.1, -1.64, 33.96], [-7.1, -2.59, 34.02], [-7.1, -2.59, 31.76], [-5.1, -1.63, 31.76], [-5.11, -1.64, 29.47], [-7.1, -2.6, 29.52], [-7.08, -2.6, 27.27], [-5.1, -1.62, 27.2], [-5.11, -1.68, 25.03], [-7.07, -2.62, 24.94], [-4.99, -6.43, 36.11], [-7.21, 2.2, 36.33], [-7.21, 2.2, 33.96], [-4.99, -6.43, 34.02], [-4.99, -6.43, 31.76], [-7.21, 2.2, 31.76], [-7.21, 2.2, 29.49], [-4.99, -6.43, 29.49], [-5.0, -6.44, 27.21], [-7.21, 2.2, 27.29], [-7.22, 2.25, 25.19], [-4.98, -6.46, 24.91], [-2.17, 2.2, 36.11], [-6.04, -4.51, 36.33], [-6.04, -4.51, 33.96], [-2.17, 2.2, 34.02], [-2.17, 2.2, 31.76], [-6.04, -4.51, 31.76], [-6.04, -4.51, 29.5], [-2.17, 2.2, 29.5], [-2.17, 2.18, 27.24], [-6.06, -4.53, 27.3], [-6.04, -4.49, 25.09], [-2.16, 2.16, 24.9], [-4.27, 6.03, 36.11], [-8.15, -0.68, 36.33], [-8.15, -0.68, 33.96], [-4.27, 6.03, 34.02], [-4.27, 6.03, 31.76], [-8.15, -0.68, 31.76], [-8.16, -0.68, 29.47], [-4.27, 6.03, 29.47], [-4.26, 6.02, 27.19], [-8.14, -0.68, 27.24], [-8.12, -0.75, 25.05], [-4.24, 5.97, 24.69]], "relaxed_positions_A": [[-7.91, -2.79, 6.87], [-6.5, -1.96, 6.87], [-6.5, -3.5, 7.4], [-7.9, -1.26, 7.41], [-2.15, 3.76, 8.18], [-5.41, -2.39, 8.19], [-6.35, -0.84, 8.16], [-1.74, 1.48, 7.93], [-2.98, 5.3, 8.21], [-0.73, 0.56, 8.29], [-2.77, 2.39, 8.28], [-7.94, -1.08, 9.12], [-6.45, -3.66, 9.12], [-5.83, -6.65, 9.54], [-3.51, 1.91, 9.54], [-6.44, -1.91, 9.61], [-7.95, -2.82, 9.62], [-3.52, 0.2, 10.09], [-5.84, -4.94, 10.09], [-5.05, 0.01, 10.98], [-2.5, 1.41, 10.98], [-3.47, 2.93, 10.98], [-3.87, 5.32, 11.03], [-0.86, 1.5, 10.99], [-2.79, 4.38, 10.99], [-5.77, -1.41, 10.98], [-5.84, -4.93, 11.88], [-3.51, 0.19, 11.89], [-7.94, -2.82, 12.34], [-6.44, -1.91, 12.36], [-3.51, 1.92, 12.4], [-5.83, -6.65, 12.42], [-6.45, -3.64, 12.87], [-7.95, -1.1, 12.88], [-2.11, 3.83, 13.78], [-5.44, -2.41, 13.78], [-6.41, -0.89, 13.78], [-1.78, 1.49, 13.78], [-2.96, 5.34, 13.78], [-0.69, 0.56, 13.78], [-2.85, 2.44, 13.78], [-7.95, -1.1, 14.68], [-6.45, -3.64, 14.69], [-5.83, -6.65, 15.14], [-3.51, 1.92, 15.15], [-6.44, -1.91, 15.2], [-7.94, -2.82, 15.21], [-3.51, 0.19, 15.67], [-5.84, -4.93, 15.67], [-5.04, -0.0, 16.57], [-2.51, 1.42, 16.57], [-3.47, 2.94, 16.57], [-3.89, 5.32, 16.57], [-0.86, 1.51, 16.57], [-2.8, 4.39, 16.57], [-5.78, -1.4, 16.57], [-5.84, -4.93, 17.47], [-3.51, 0.19, 17.48], [-7.94, -2.82, 17.93], [-6.44, -1.91, 17.95], [-3.51, 1.92, 18.0], [-5.83, -6.65, 18.01], [-6.45, -3.64, 18.46], [-7.95, -1.1, 18.47], [-2.13, 3.85, 19.4], [-5.45, -2.42, 19.39], [-6.4, -0.9, 19.38], [-1.82, 1.49, 19.34], [-2.97, 5.34, 19.37], [-0.73, 0.55, 19.32], [-2.87, 2.45, 19.38], [-7.94, -1.11, 20.24], [-6.49, -3.63, 20.28], [-5.85, -6.64, 20.63], [-3.53, 1.96, 20.76], [-6.46, -1.92, 20.85], [-8.0, -2.76, 20.9], [-3.47, 0.21, 21.26], [-5.85, -4.92, 21.16], [-4.97, -0.1, 22.11], [-2.46, 1.45, 22.09], [-3.52, 3.07, 22.21], [-3.8, 5.65, 23.08], [-0.85, 1.5, 22.0], [-3.03, 4.58, 22.21], [-5.62, -1.47, 22.11], [-5.85, -5.02, 22.87], [-3.53, 0.25, 23.15], [-3.06, 2.06, 23.54], [-5.84, -6.7, 23.37], [-2.87, -2.79, 6.87], [-5.67, 5.7, 6.87], [-5.67, 4.17, 7.4], [-2.86, -1.26, 7.41], [-7.19, 3.76, 8.18], [-4.58, 5.27, 8.19], [-1.31, -0.84, 8.16], [-6.78, 1.48, 7.93], [-3.81, -2.36, 8.21], [-5.77, 0.56, 8.29], [-7.81, 2.39, 8.28], [-2.9, -1.08, 9.12], [-5.62, 4.01, 9.12], [-5.0, 1.02, 9.54], [-8.55, 1.91, 9.54], [-5.61, 5.76, 9.61], [-2.91, -2.82, 9.62], [-8.56, 0.2, 10.09], [-5.0, 2.72, 10.09], [-5.88, -7.66, 10.98], [-7.54, 1.41, 10.98], [-4.3, -4.74, 10.98], [-4.7, -2.35, 11.03], [-5.9, 1.5, 10.99], [-3.62, -3.28, 10.99], [-4.94, 6.26, 10.98], [-5.01, 2.73, 11.88], [-8.55, 0.19, 11.89], [-2.9, -2.82, 12.34], [-5.61, 5.76, 12.36], [-8.55, 1.92, 12.4], [-5.0, 1.02, 12.42], [-5.62, 4.02, 12.87], [-2.91, -1.1, 12.88], [-7.15, 3.83, 13.78], [-4.61, 5.25, 13.78], [-1.37, -0.89, 13.78], [-6.82, 1.49, 13.78], [-3.79, -2.33, 13.78], [-5.73, 0.56, 13.78], [-7.89, 2.44, 13.78], [-2.91, -1.1, 14.68], [-5.62, 4.02, 14.69], [-5.0, 1.02, 15.14], [-8.55, 1.92, 15.15], [-5.61, 5.76, 15.2], [-2.9, -2.82, 15.21], [-8.55, 0.19, 15.67], [-5.01, 2.73, 15.67], [-4.21, 7.66, 16.57], [-7.55, 1.42, 16.57], [-4.3, -4.73, 16.57], [-4.72, -2.35, 16.57], [-5.9, 1.51, 16.57], [-3.63, -3.28, 16.57], [-4.95, 6.27, 16.57], [-5.01, 2.73, 17.47], [-8.55, 0.19, 17.48], [-2.9, -2.82, 17.93], [-5.61, 5.76, 17.95], [-8.55, 1.92, 18.0], [-5.0, 1.02, 18.01], [-5.62, 4.02, 18.46], [-2.91, -1.1, 18.47], [-7.14, 3.85, 19.37], [-4.61, 5.25, 19.37], [-1.37, -0.91, 19.37], [-6.8, 1.49, 19.36], [-3.79, -2.32, 19.39], [-5.72, 0.55, 19.38], [-7.86, 2.45, 19.33], [-2.87, -1.1, 20.29], [-5.63, 4.0, 20.28], [-4.98, 1.01, 20.74], [-8.53, 1.93, 20.67], [-5.58, 5.71, 20.82], [-2.88, -2.84, 20.84], [-8.55, 0.19, 21.11], [-5.05, 2.74, 21.33], [-4.18, 7.57, 22.01], [-7.55, 1.36, 22.07], [-4.28, -4.72, 22.11], [-4.64, -2.43, 22.5], [-5.93, 1.47, 22.13], [-3.61, -3.34, 22.11], [-4.79, 6.16, 22.06], [-4.91, 2.6, 23.24], [-8.56, 0.12, 22.83], [-8.61, 1.78, 23.43], [-5.45, 0.75, 23.48], [-3.19, -0.62, 36.14], [-1.19, 0.34, 36.37], [-1.2, 0.34, 34.0], [-3.19, -0.62, 34.06], [-3.19, -0.62, 31.8], [-1.19, 0.34, 31.8], [-1.19, 0.33, 29.49], [-3.19, -0.62, 29.56], [-3.2, -0.63, 27.42], [-1.18, 0.33, 27.29], [-1.21, 0.24, 25.18], [-3.17, -0.61, 24.44], [-6.24, 0.34, 36.14], [-4.24, 1.3, 36.37], [-4.24, 1.3, 34.0], [-6.24, 0.34, 34.06], [-6.24, 0.34, 31.8], [-4.24, 1.3, 31.8], [-4.24, 1.3, 29.54], [-6.24, 0.34, 29.55], [-6.22, 0.34, 27.28], [-4.24, 1.29, 27.42], [-4.24, 1.28, 25.31], [-6.19, 0.38, 24.83], [-5.29, 3.21, 36.14], [-3.3, 4.17, 36.37], [-3.3, 4.17, 34.0], [-5.29, 3.21, 34.06], [-5.29, 3.21, 31.8], [-3.3, 4.17, 31.8], [-3.31, 4.17, 29.51], [-5.29, 3.21, 29.56], [-5.27, 3.23, 27.39], [-3.29, 4.16, 27.21], [-3.22, 4.2, 25.0], [-5.36, 3.25, 24.59], [-4.13, -3.49, 36.14], [-2.13, -2.54, 36.37], [-2.14, -2.54, 34.0], [-4.13, -3.5, 34.06], [-4.13, -3.49, 31.8], [-2.14, -2.54, 31.8], [-2.14, -2.54, 29.48], [-4.13, -3.49, 29.58], [-4.13, -3.46, 27.33], [-2.12, -2.53, 27.2], [-2.2, -2.52, 25.07], [-4.14, -3.48, 25.06], [-7.18, -2.54, 36.14], [-5.18, -1.58, 36.37], [-5.18, -1.58, 34.0], [-7.18, -2.54, 34.06], [-7.18, -2.54, 31.8], [-5.18, -1.58, 31.8], [-5.18, -1.57, 29.5], [-7.18, -2.53, 29.56], [-7.19, -2.54, 27.31], [-5.19, -1.57, 27.26], [-5.19, -1.63, 25.09], [-7.15, -2.54, 24.96], [-5.07, -6.37, 36.14], [-7.29, 2.26, 36.37], [-7.29, 2.26, 34.0], [-5.07, -6.37, 34.06], [-5.07, -6.37, 31.8], [-7.29, 2.26, 31.8], [-7.29, 2.26, 29.51], [-5.07, -6.37, 29.54], [-5.08, -6.37, 27.26], [-7.3, 2.26, 27.31], [-7.29, 2.34, 25.23], [-5.05, -6.37, 24.98], [-2.25, 2.26, 36.14], [-6.12, -4.45, 36.37], [-6.13, -4.45, 34.0], [-2.25, 2.25, 34.06], [-2.25, 2.26, 31.8], [-6.12, -4.45, 31.8], [-6.12, -4.44, 29.52], [-2.24, 2.26, 29.55], [-2.26, 2.24, 27.26], [-6.12, -4.46, 27.3], [-6.12, -4.38, 25.13], [-2.28, 2.21, 24.91], [-4.35, 6.09, 36.14], [-8.23, -0.62, 36.37], [-8.23, -0.62, 34.0], [-4.35, 6.09, 34.06], [-4.35, 6.09, 31.8], [-8.23, -0.62, 31.8], [-8.23, -0.63, 29.48], [-4.35, 6.08, 29.53], [-4.34, 6.07, 27.25], [-8.23, -0.61, 27.27], [-8.17, -0.69, 25.09], [-4.3, 6.04, 24.73]], "largest_force_eV_per_A": 0.085}, "notes_on_the_results": {"warnings": ["Alone, the slab of B₄C has states deep in its gap, as a face that isn't fully reconstructed does. Its bare levels, the dipole and the work may therefore be far from a real surface's, and so may the line-up where the crystals hardly bond.", "Alone, the slab of B₄C has rearranged, moving an atom of B by 2.0 Å. Its bare levels are that slab's, and the work is measured against it.", "The method joins the film to the table's slab again only where under 0.5 J/m² of work is left, so this joined cell is the search's own, and may not be the lowest. A lower one would have a higher work, and could have another line-up and dipole.", "The comparison with measurements had each search's own bare slabs and joined cell, so it doesn't test a work that is found this way."]}, "run_times": ["structure search with the learned potential PET-MAD and D3 (276 atoms): 936 s on 16 vCPUs (AMD EPYC).", "r²SCAN+rVV10 potentials and edges of a bulk crystal in our DFT code (15 atoms): 5 s on 16 vCPUs (AMD EPYC).", "HSE06 band edges of a bulk crystal in our DFT code (15 atoms): 6 s on 16 vCPUs (AMD EPYC).", "r²SCAN+rVV10 relaxation of a slab in our DFT code, 5 runs (96 to 276 atoms): 149 to 1,034 s each on 16 vCPUs (AMD EPYC, Intel Xeon).", "r²SCAN+rVV10 single point of a slab in our DFT code, 5 runs (96 to 276 atoms): 63 to 405 s each on 16 vCPUs (AMD EPYC, Intel Xeon).", "r²SCAN+rVV10 single point of the table's slab in our DFT code (180 atoms): 82 s on 16 vCPUs (Intel Xeon).", "HSE06 band edges of B₄C, at listed points and over the zone, in our DFT code (15 atoms): 14 s on 16 vCPUs (AMD EPYC)."]}